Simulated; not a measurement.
{"formula": "FrAg4Cl7", "space_group": "Immm", "property": "relaxed structure and formation energy", "method": {"name": "r²SCAN+rVV10", "program": "dft", "known_error": "On compounds with a large volume per atom in our tests, it missed measured formation enthalpies by 0.06 eV per atom and volumes by 1.7% on average."}, "notes": ["The values with spin–orbit coupling rest on a further run, with no atom moved and the spins started along c. All the others leave it out.", "The hull is built from a list of measured and predicted phases of these elements, in the same method. Most of those were relaxed by a learned potential and then loosely by DFT, which in a few left the potential's cell as it was.", "The states at the Fermi level are averaged over about 0.1 eV.", "A label such as Ag1 counts that element's sites, in the structure's order.", "The formation energy is relative to bcc Fr (a calculated form, as the solid has never been made), fcc Ag and Cl₂ molecules.", "Our list of phases has no other structure of this formula, so none was compared.", "Nearly all the compounds of Fr from which the hull is built are copies of like elements' compounds, so a missing competing phase is likelier than usual.", "Francium has no stable isotope, so this crystal is radioactive.", "Without a U, r²SCAN+rVV10 can turn an insulating oxide or halide with moments into a metal.", "r²SCAN+rVV10 can give a metal moments that are too large, or that the real one lacks, and can choose the wrong order."], "caution": "Some of these results are doubtful; see the notes after them.", "values": {"formation_energy_eV_per_atom": -0.95, "energy_above_hull_meV_per_atom": 11, "band_gap_eV": 0.0, "states_at_fermi_level_per_eV_per_atom": 0.55, "unenhanced_sommerfeld_coefficient_mJ_per_K2_per_mol_of_atoms": 1.31, "density_g_per_cm3": 5.05, "volume_Å3_per_atom": 24.75, "magnetic_order": "ferromagnetic", "kind_of_order_is_decided_in_this_method": false, "net_moment_μB_per_formula_unit": 0.83, "formation_energy_with_spin_orbit_eV_per_atom": -0.949, "band_gap_with_spin_orbit_eV": 0.0, "states_at_fermi_level_with_spin_orbit_per_eV_per_atom": 0.56, "dimensions_of_bonding": 3, "is_polar": false, "nearest_neighbours_Å": {"Ag–Cl": 2.45, "Fr–Cl": 3.63}, "neighbours": {"Fr": "12 Cl (4 at 3.63, 4 at 3.76 and 4 at 3.84 Å) [FrCl₁₂ cuboctahedron]", "Ag1 and Ag2": "6 Cl at 2.45 to 2.80 Å [AgCl₆ octahedron, uneven bonds]", "Cl1": "2 Ag at 2.45 Å (180° apart) and 4 Fr at 3.84 Å", "Cl2": "5 Ag (1 at 2.55, 2 at 2.63 and 2 at 2.79 Å)", "Cl3": "3 Ag (1 at 2.52 and 2 at 2.80 Å) and 2 Fr at 3.63 Å", "Cl4": "3 Ag (1 at 2.56 and 2 at 2.63 Å) and 2 Fr at 3.76 Å"}, "shortest_distances_of_other_pairs_Å": {"Ag–Ag": 3.71}, "lowest_mixture_of_other_formulas": [{"formula": "Ag3Cl4", "space_group": "P-1", "share_of_atoms": 0.583, "formation_energy_eV_per_atom": -0.66, "structure_is_by_analogy": true}, {"formula": "FrAgCl3", "space_group": "I4/mmm", "share_of_atoms": 0.417, "formation_energy_eV_per_atom": -1.383, "structure_is_by_analogy": true}], "energy_above_that_mixture_meV_per_atom": 11}, "structure": {"cell": {"a": 5.266, "b": 5.59, "c": 20.183}, "sites": [["Fr", "2a", 0, 0, 0], ["Ag", "4i", 0, 0, 0.3785], ["Ag", "4j", 0.5, 0, 0.2486], ["Cl", "2c", 0.5, 0.5, 0], ["Cl", "4i", 0, 0, 0.2521], ["Cl", "4j", 0.5, 0, 0.1239], ["Cl", "4j", 0.5, 0, 0.3754]], "relaxed_in": "r²SCAN+rVV10", "before_relaxation": {"source": "a guess, made by putting other elements into another crystal's structure, with its cell estimated from like compounds, by learned potentials and a fit to DFT's volumes", "space_group": "Immm", "cell": {"a": 5.314, "b": 5.707, "c": 20.221}, "sites": [["Fr", "2a", 0, 0, 0], ["Ag", "4i", 0, 0, 0.378], ["Ag", "4j", 0.5, 0, 0.2461], ["Cl", "2c", 0.5, 0.5, 0], ["Cl", "4i", 0, 0, 0.2507], ["Cl", "4j", 0.5, 0, 0.1196], ["Cl", "4j", 0.5, 0, 0.3748]]}}, "notes_on_the_results": {"notes": ["DFT reaches this structure both by itself and after a learned potential has taken the relaxation's first steps. No distortion of lower symmetry was looked for, except any that an order of spins or orbitals brings, so the crystal may be unstable against one.", "Through its 6 Cl, Ag1 shares edges with 4 Ag, and corners with 5 Ag (Ag–Cl–Ag 177 to 180°). Through its 6 Cl, Ag2 shares edges with 8 Ag, and corners with 4 Ag (Ag–Cl–Ag 177 to 179°). That count leaves out Fr.", "The relaxed crystal is itself among the listed phases, one built by analogy with a form of CsAg₄Cl₇.", "The magnetic order is undecided, since the lowest states are too close to rank with confidence."]}, "run_times": {"relaxation_and_ground_state": ["The learned potential PET-MAD, first guess at the structure, which DFT may not use (12 atoms): 11 s on 4 vCPUs (AMD EPYC).", "r²SCAN+rVV10 single point, 9 runs (12 atoms): from 21 s (64 k-points, light settings) to 4.3 min (36 k-points, spin-polarised) on 4 vCPUs, summing to 14 min.", "r²SCAN+rVV10 single point, 6 runs: from 28 s (12 atoms, 320 k-points) to 2.9 min (24 atoms, 160 k-points, spin-polarised) on 16 vCPUs (Intel Xeon), summing to 7.0 min.", "r²SCAN+rVV10 relaxation, 5 runs: from 40 s (12 atoms, 64 k-points, 4 steps) to 9.8 min (24 atoms, 64 k-points, spin-polarised, 12 steps) on 16 vCPUs, summing to 25 min.", "r²SCAN+rVV10 single point with band energies (12 atoms, 320 k-points, bands at 144 k-points, spin-polarised): 96 s on 16 vCPUs (Intel Xeon).", "r²SCAN+rVV10 single point with density of states (12 atoms, 64 k-points, 512-point k-mesh for the density of states, spin-polarised): 43 s on 16 vCPUs (Intel Xeon).", "r²SCAN+rVV10+SOC single point with density of states (12 atoms, 64 k-points, 512-point k-mesh for the density of states): 2.9 min on 16 vCPUs (AMD EPYC).", "Together these used 11 vCPU-hours."]}}